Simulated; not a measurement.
{"formula": "Zr2NiSn", "space_group": "P2_1/m", "property": "orbital make-up of the electronic states", "method": {"name": "r²SCAN, with Löwdin's projections of the states", "program": "our DFT code", "known_error": "In our tests on 61 crystals, our DFT code and VASP agreed within 0.05 eV on a centre and 1 point on a share nine times in ten, but another choice of orbitals often changes a share by 10 to 60% of itself, and typically moves a centre by 0.1 eV, or by 0.3 for an early metal's d and 0.7 for a metal's p."}, "notes": ["Our DFT code projects the states on free atoms' orbitals, made orthogonal by Löwdin's method, and our own script averages over energy, so counts and shares are approximate.", "A shell's centre is the mean energy of the middle 80% of its filled states, over all its element's atoms, and its marks are the means around their 10% and 90% points. Its count includes its share of the bonds, so a formally empty shell has one too.", "Energies are from the Fermi level, and states are counted down to −12 eV, or −17 for Zr 4d, Sn 5s and Sn 5p. A shell may have gaps between its marks, so its centre is a mean and needn't be a level. Weight in a distant band can pull a mark far out, and the centre too.", "Densities of states are of both spins, and are converged to about 5%, except beside narrow peaks and in dips. Those at the Fermi level are averaged over about 0.1 eV, so beside a steep edge they take in its tail.", "The rest of the states lies in shells that aren't named, such as most elements' outer s, or in no orbital, as between the atoms. Most metals' empty p shells aren't projected on, so their neighbours' counts and shares take in part of that weight.", "These states are calculated without spin–orbit coupling, which would split Sn 5p."], "structure": {"cell": {"a": 5.69, "b": 3.772, "c": 8.101, "beta": 112.73}, "sites": [["Zr", "2e", 0.198, 0.25, 0.4468], ["Zr", "2e", 0.2278, 0.25, 0.9031], ["Ni", "2e", 0.6778, 0.25, 0.3016], ["Sn", "2e", 0.6689, 0.25, 0.7919]], "relaxed_in": "r²SCAN", "starting_structure": "a guess, made by putting other elements into a known structure and scaling its cell"}, "values": {"filled_shells": {"Zr 4d": {"electrons_per_atom": 3.1, "centre_eV": -1.82, "lower_mark_eV": -4.4, "upper_mark_eV": -0.3}, "Ni 3d": {"electrons_per_atom": 8.8, "centre_eV": -2.35, "lower_mark_eV": -3.1, "upper_mark_eV": -1.3}, "Sn 5s": {"electrons_per_atom": 1.4, "centre_eV": -7.88, "lower_mark_eV": -9.0, "upper_mark_eV": -3.9}, "Sn 5p": {"electrons_per_atom": 3.2, "centre_eV": -2.69, "lower_mark_eV": -4.7, "upper_mark_eV": -0.7}}, "states_at_the_fermi_level_per_eV_per_atom": 0.72, "mean_states_per_eV_per_atom_in_ranges_from_the_fermi_level": {"−1.5 to 0 eV": 0.85, "−0.3 to 0 eV": 0.97, "0 to 0.3 eV": 0.86, "0 to 1.5 eV": 0.69}, "shares_at_the_fermi_level_percent": {"Zr 4d": 64, "Ni 3d": 17, "Sn 5p": 8, "Sn 5s": 1, "the rest": 9}, "states_at_the_fermi_level_per_eV_per_atom_of_its_element": {"Zr 4d": 0.93, "Ni 3d": 0.5, "Sn 5s": 0.015, "Sn 5p": 0.24}}, "ground_state": {"method": "r²SCAN", "program": "our DFT code", "energy_above_hull_meV_per_atom": 141, "magnetic_order": "none"}, "notes_on_the_results": {"notes": ["Within 1.5 eV of the Fermi level the density of states, per eV and atom and averaged over about 0.1 eV, is highest (1.12) at −0.25 eV. Within 1.5 eV of the Fermi level it is lowest (0.40) at +1.45 eV."]}, "run_times": {"this_property": ["Our DFT code, r²SCAN single point with density of states (8 atoms, 350 k-points, 1,836-point k-mesh for the density of states): 29 s on 16 vCPUs (AMD EPYC)."]}}